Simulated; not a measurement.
{"material": "F-43m GaN(110) on P2₁/c ZnAs₂(010)", "family": "junctions of semiconductors and insulators", "design": {"substrate": "ZnAs2", "film": "GaN F-43m", "fit": 1}, "method": "One abrupt interface between two stoichiometric slabs in vacuum, at 0 K, with the film strained to the substrate. Indices are on the axes of each space group's standard setting. Each crystal was relaxed beforehand in r²SCAN+rVV10 in VASP. The learned potential PET-MAD ranked its faces and endings, and with D3 chose the arrangement, and but for magnetic metals and some other magnets set the film's thinning and inner displacements and each slab's far face, which DFT holds as they are. r²SCAN+rVV10 in our DFT code (PAW, 480 eV, dipole correction) relaxed up to 6 Å on each side of the interface, and the same atoms of each slab alone, for up to three pairs of endings. The values are those of the pair with the highest work of separation less the cost of its two cuts, which is the potential's less what the bare slabs gain in DFT. Band edges are those of the unstrained bulk crystals in HSE06, plus any spin–orbit shift from r²SCAN in VASP, lined up by the atoms' potentials in each slab's middle, and followed to the interface along any field there.", "check_against_measurements": {"summary": "The valence offsets were compared with published measurements on 103 pairs, whatever face was measured, and the conduction offsets on 40, many of them derived from measured gaps. They were 0.91 and 0.93 eV off (root mean square). Half of the valence offsets were within 0.38 eV, but 19 missed by over 1 eV, and the worst by 3.9 eV. Sorted afterwards, those with a face that is said to be made neutral by a partly filled plane, or with a warning of a field, did no better than predicting no change, and those with a gap of over 6 eV were about 1.2 eV off. The work and the dipole are unchecked. About a fifth of the library was added after this comparison: most of its magnets, ordered alloys and semimetals, every crystal of over 24 atoms, and those with Pr, Nd or a noble gas.", "properties": {"valence offset": {"bar": "missed, with a mean error in a change of 0.92 eV, against a bar of 0.35 and 1.76 for predicting no change", "least_change_taken_as_resolved": "0.95 eV"}, "conduction offset": {"bar": "missed, with a mean error in a change of 0.70 eV, against a bar of 0.35 and 1.42 for predicting no change", "least_change_taken_as_resolved": "0.95 eV"}}}, "known_limit": "Our DFT code often warns that a k-mesh, which is shifted off Γ, lacks the crystal's symmetry. For 107 bulk crystals with that warning, the HSE06 gaps were within 0.1 eV of VASP's. Its effect on the slabs is untested.", "warnings": ["Nothing tests how far the two crystals would react in time, or whether this interface could be grown. Other faces, endings or oxygen contents can give very different values."], "caution": "Some of these results are doubtful; see the notes after them.", "substrate": {"formula": "ZnAs2", "space_group": "P2_1/c", "lattice_lengths_A": [9.262, 7.651, 7.978], "face": "(010)", "cells_in_the_ending": 1, "outer_planes_before_relaxing": "As₂, ZnAs at 0.6 Å, Zn₂As₂ at 1.9 Å, ZnAs at 3.1 Å (the cut goes through a plane of As₄, and leaves it partly filled, with As₂)", "on_the_relaxed_bare_face": "each element's outermost atom lies at a depth of 0.0 Å for As and 0.9 Å for Zn", "hse06_gap_eV": 0.88, "r2scan_rvv10_gap_without_spin_orbit_coupling_eV": 0.49, "spin_orbit_coupling_included": true, "bare_ionisation_energy_eV": 5.32, "bare_electron_affinity_eV": 4.44}, "film": {"formula": "GaN", "space_group": "F-43m", "lattice_lengths_A": [4.497, 4.497, 4.497], "face": "(110)", "cells_in_the_ending": 1, "outer_planes_before_relaxing": "GaN, GaN at 1.6 Å", "on_the_relaxed_bare_face": "each element's outermost atom lies at a depth of 0.0 Å for N and 0.2 Å for Ga", "note": "The lattice lengths are the unstrained crystal's, and the bare levels the strained film's.", "hse06_gap_eV": 3.0, "r2scan_rvv10_gap_without_spin_orbit_coupling_eV": 2.14, "spin_orbit_coupling_included": true, "bare_ionisation_energy_eV": 6.61, "bare_electron_affinity_eV": 3.61}, "fit": "5 cells of GaN(110) on 1 of ZnAs₂(010), with [1-1-1] along [001], in 72.1 Å² and 192 atoms; the film is strained by +4.6% and −3.5% in the plane and +0.7% along its normal", "values": {"valence_offset_eV": -1.83, "conduction_offset_eV": 0.29, "work_of_separation_J_per_m2": 0.67, "shortest_distance_across_A": 1.88, "interface_dipole_eV": -0.53, "alignment": "straddling (type I), with the lower conduction edge in ZnAs₂ and the higher valence edge in ZnAs₂"}, "standard_errors": {}, "definitions": {"valence_offset_eV": "The film's valence edge less the substrate's.", "conduction_offset_eV": "The film's conduction edge less the substrate's.", "work_of_separation_J_per_m2": "The energy to part the interface into two relaxed slabs, with the film still strained.", "shortest_distance_across_A": "The shortest distance between an atom of the substrate and one of the film.", "interface_dipole_eV": "How far joining raises the film's levels against the substrate's, from where a common vacuum level puts them."}, "search": ["the learned potential PET-MAD, with D3's dispersion, relaxed 32 placings, and has a work of separation of 0.72 J/m² for this one", "ZnAs₂ ends, before relaxing and in one cell of its face, in As₂, ZnAs at 0.6 Å, Zn₂As₂ at 1.9 Å, ZnAs at 3.1 Å (the cut goes through a plane of As₄, and leaves it partly filled, with As₂)", "GaN ends, before relaxing and in one cell of its face, in GaN, GaN at 1.6 Å"], "other_endings": [], "bonding": "shortest distance across 1.88 Å (N–As, the film's atom first); contacts within 1.17 times their covalent radii and 0.7 Å of both atoms' shortest: N–As 1.4 per nm² at 1.88 Å, N–Zn 1.4 per nm² at 2.01 Å, Ga–As 2.8 per nm² at 2.42–2.44 Å", "structure": {"cell_A": [[7.978, 0.0, 0.0], [-1.998, 9.044, 0.0], [0.0, 0.0, 56.0]], "symbols": "As As As Zn As Zn Zn As Zn As As As As As As Zn As Zn Zn As Zn As As As As As As Zn As Zn Zn As Zn As As As As As As Zn As Zn Zn As Zn As As As As As As Zn As Zn Zn As Zn As As As As As As Zn As Zn Zn As Zn As As As Ga N Ga N Ga N Ga N Ga N Ga N Ga N Ga N Ga N Ga N Ga N Ga N Ga N Ga N Ga N Ga N Ga N Ga N Ga N Ga N Ga N Ga N Ga N Ga N Ga N Ga N Ga N Ga N Ga N Ga N Ga N Ga N Ga N Ga N Ga N Ga N Ga N Ga N Ga N Ga N Ga N Ga N Ga N Ga N Ga N Ga N Ga N Ga N Ga N Ga N Ga N Ga N Ga N Ga N Ga N Ga N Ga N Ga N Ga N Ga N", "substrate_atoms": 72, "positions_from_the_learned_potential_A": [[2.82, 2.27, 7.08], [7.13, 2.18, 7.13], [0.96, 3.7, 7.8], [4.98, 3.02, 7.96], [2.99, 0.72, 8.96], [2.97, 8.6, 9.47], [-0.96, 8.57, 9.52], [7.01, 0.69, 9.06], [1.01, 3.54, 10.22], [4.98, 3.46, 10.44], [2.96, 2.17, 10.95], [7.02, 2.21, 10.99], [-1.02, 6.78, 11.1], [3.03, 6.85, 11.12], [1.02, 5.53, 11.62], [4.97, 5.45, 11.82], [-1.0, 8.44, 12.9], [6.98, 0.74, 12.93], [2.99, 0.74, 12.94], [2.99, 8.44, 12.97], [0.99, 5.52, 14.08], [5.0, 5.55, 14.28], [-0.98, 6.89, 14.76], [2.98, 6.84, 14.79], [3.0, 2.2, 14.91], [6.96, 2.16, 14.93], [0.98, 3.49, 15.42], [4.99, 3.52, 15.62], [2.99, 0.61, 16.73], [2.99, 8.31, 16.76], [-1.0, 8.31, 16.77], [6.98, 0.61, 16.8], [1.0, 3.52, 17.9], [4.97, 3.49, 18.1], [2.97, 2.16, 18.59], [6.99, 2.2, 18.62], [-1.01, 6.84, 18.73], [3.01, 6.89, 18.76], [1.01, 5.55, 19.25], [4.98, 5.52, 19.45], [-1.0, 8.44, 20.55], [6.98, 0.74, 20.58], [2.99, 0.74, 20.59], [2.99, 8.44, 20.62], [0.99, 5.52, 21.73], [5.0, 5.55, 21.93], [-0.98, 6.89, 22.42], [2.98, 6.84, 22.44], [3.0, 2.2, 22.56], [6.96, 2.16, 22.59], [0.98, 3.49, 23.08], [4.99, 3.52, 23.27], [2.99, 0.61, 24.38], [2.99, 8.31, 24.41], [-1.0, 8.31, 24.42], [6.98, 0.61, 24.45], [0.99, 3.53, 25.55], [4.99, 3.5, 25.71], [2.99, 2.2, 26.24], [6.99, 2.18, 26.32], [-0.99, 6.98, 26.39], [2.9, 6.89, 26.44], [0.86, 5.51, 26.93], [4.99, 5.66, 26.86], [-0.88, 8.22, 28.5], [7.13, 0.35, 27.97], [2.98, 0.53, 27.99], [3.02, 8.34, 28.43], [-0.16, 4.86, 29.49], [3.25, 4.12, 29.07], [5.44, 5.2, 29.15], [2.25, 6.38, 29.78], [-0.36, 5.41, 48.72], [5.78, 5.19, 48.92], [2.35, 4.33, 47.36], [0.38, 4.3, 47.33], [-0.24, 5.23, 45.7], [0.57, 7.02, 45.72], [2.36, 4.32, 44.12], [0.38, 4.3, 44.12], [-0.24, 5.22, 42.52], [0.58, 7.02, 42.52], [-0.43, 2.51, 40.92], [0.38, 4.3, 40.92], [-0.24, 5.22, 39.32], [5.76, 5.21, 39.32], [2.36, 4.32, 37.71], [0.38, 4.3, 37.71], [-0.24, 5.23, 36.11], [0.58, 7.01, 36.11], [2.35, 4.33, 34.52], [0.37, 4.32, 34.47], [-0.24, 5.25, 32.86], [0.54, 7.03, 32.86], [2.43, 4.18, 31.37], [0.44, 4.19, 31.25], [5.22, 9.02, 48.72], [3.38, 8.81, 48.92], [-0.05, 7.95, 47.36], [5.97, 7.91, 47.33], [5.34, 8.85, 45.7], [0.18, 1.6, 45.72], [-0.04, 7.94, 44.12], [5.96, 7.92, 44.12], [5.35, 8.84, 42.52], [0.18, 1.59, 42.52], [5.15, 6.13, 40.92], [5.96, 7.92, 40.92], [5.35, 8.84, 39.32], [3.37, 8.83, 39.32], [-0.04, 7.94, 37.71], [5.96, 7.92, 37.71], [5.34, 8.84, 36.13], [0.19, 1.59, 36.13], [-0.06, 7.94, 34.52], [5.95, 7.92, 34.54], [5.32, 8.84, 32.94], [0.21, 1.58, 32.96], [-0.19, 8.12, 31.38], [5.93, 7.99, 31.38], [4.82, 3.6, 48.72], [2.98, 3.38, 48.92], [-0.44, 2.53, 47.36], [5.57, 2.49, 47.33], [4.95, 3.42, 45.7], [5.76, 5.22, 45.72], [-0.43, 2.51, 44.12], [5.57, 2.5, 44.12], [4.95, 3.42, 42.52], [5.76, 5.21, 42.52], [4.75, 0.7, 40.92], [5.57, 2.5, 40.92], [4.95, 3.42, 39.32], [2.97, 3.4, 39.32], [-0.43, 2.51, 37.71], [5.57, 2.5, 37.71], [4.95, 3.43, 36.12], [5.76, 5.21, 36.1], [-0.43, 2.52, 34.56], [5.57, 2.51, 34.52], [4.98, 3.42, 32.89], [5.76, 5.22, 32.85], [-0.56, 2.59, 31.57], [5.6, 2.43, 31.32], [2.43, 7.21, 48.72], [0.59, 7.0, 48.92], [5.14, 6.14, 47.36], [3.17, 6.1, 47.33], [2.55, 7.04, 45.7], [3.36, 8.83, 45.72], [5.15, 6.13, 44.12], [3.17, 6.11, 44.12], [2.56, 7.03, 42.52], [3.37, 8.83, 42.52], [2.36, 4.32, 40.92], [3.17, 6.11, 40.92], [2.56, 7.03, 39.32], [0.58, 7.02, 39.32], [5.15, 6.13, 37.71], [3.17, 6.11, 37.71], [2.56, 7.03, 36.12], [3.37, 8.82, 36.12], [5.15, 6.13, 34.5], [3.16, 6.11, 34.51], [2.49, 7.08, 32.96], [3.35, 8.83, 32.95], [5.13, 6.29, 31.29], [3.14, 6.14, 31.42], [2.03, 1.79, 48.72], [0.19, 1.57, 48.92], [4.74, 0.72, 47.36], [2.78, 0.68, 47.33], [2.15, 1.61, 45.7], [2.97, 3.41, 45.72], [4.75, 0.7, 44.12], [2.77, 0.69, 44.12], [2.16, 1.61, 42.52], [2.97, 3.4, 42.52], [-0.04, 7.94, 40.92], [2.77, 0.69, 40.92], [2.16, 1.61, 39.32], [0.18, 1.59, 39.32], [4.75, 0.7, 37.71], [2.77, 0.69, 37.71], [2.16, 1.61, 36.13], [2.97, 3.4, 36.11], [4.75, 0.72, 34.56], [2.77, 0.67, 34.53], [2.17, 1.57, 32.92], [3.01, 3.35, 32.96], [4.64, 0.85, 31.51], [2.79, 0.69, 31.28]], "relaxed_positions_A": [[2.82, 2.27, 7.08], [7.13, 2.18, 7.13], [0.96, 3.7, 7.8], [4.98, 3.02, 7.96], [2.99, 0.72, 8.96], [2.97, 8.6, 9.47], [-0.96, 8.57, 9.52], [7.01, 0.69, 9.06], [1.01, 3.54, 10.22], [4.98, 3.46, 10.44], [2.96, 2.17, 10.95], [7.02, 2.21, 10.99], [-1.02, 6.78, 11.1], [3.03, 6.85, 11.12], [1.02, 5.53, 11.62], [4.97, 5.45, 11.82], [-1.0, 8.44, 12.9], [6.98, 0.74, 12.93], [2.99, 0.74, 12.94], [2.99, 8.44, 12.97], [0.99, 5.52, 14.08], [5.0, 5.55, 14.28], [-0.98, 6.89, 14.76], [2.98, 6.84, 14.79], [3.0, 2.2, 14.91], [6.96, 2.16, 14.93], [0.98, 3.49, 15.42], [4.99, 3.52, 15.62], [2.99, 0.61, 16.73], [2.99, 8.31, 16.76], [-1.0, 8.31, 16.77], [6.98, 0.61, 16.8], [1.0, 3.52, 17.9], [4.97, 3.49, 18.1], [2.97, 2.16, 18.59], [6.99, 2.2, 18.62], [-1.01, 6.84, 18.73], [3.01, 6.89, 18.76], [1.01, 5.55, 19.25], [4.98, 5.52, 19.45], [-1.0, 8.44, 20.55], [6.98, 0.74, 20.58], [2.99, 0.74, 20.59], [2.99, 8.44, 20.62], [0.99, 5.52, 21.73], [5.0, 5.55, 21.93], [-0.98, 6.89, 22.42], [2.98, 6.84, 22.44], [3.0, 2.2, 22.56], [6.96, 2.16, 22.59], [0.98, 3.49, 23.08], [4.99, 3.52, 23.27], [2.99, 0.61, 24.38], [2.99, 8.31, 24.41], [-1.0, 8.31, 24.42], [6.98, 0.61, 24.45], [1.0, 3.49, 25.55], [4.98, 3.51, 25.72], [2.99, 2.18, 26.25], [6.97, 2.18, 26.31], [-0.98, 6.97, 26.4], [2.87, 6.86, 26.45], [0.83, 5.47, 26.97], [4.98, 5.68, 26.88], [-0.89, 8.2, 28.52], [7.15, 0.36, 27.96], [2.97, 0.51, 28.02], [3.04, 8.35, 28.44], [-0.07, 4.94, 29.45], [3.24, 4.14, 29.07], [5.47, 5.16, 29.18], [2.28, 6.41, 29.8], [-0.37, 5.41, 48.73], [5.77, 5.2, 48.94], [2.34, 4.34, 47.37], [0.37, 4.3, 47.34], [-0.25, 5.24, 45.72], [0.56, 7.03, 45.74], [2.35, 4.33, 44.13], [0.37, 4.31, 44.13], [-0.25, 5.23, 42.53], [0.57, 7.03, 42.53], [-0.44, 2.52, 40.93], [0.37, 4.31, 40.93], [-0.25, 5.23, 39.33], [5.75, 5.22, 39.33], [2.35, 4.33, 37.73], [0.37, 4.31, 37.73], [-0.24, 5.23, 36.12], [0.57, 7.02, 36.12], [2.35, 4.33, 34.53], [0.37, 4.32, 34.5], [-0.25, 5.25, 32.87], [0.54, 7.03, 32.89], [2.41, 4.2, 31.37], [0.42, 4.22, 31.26], [5.21, 9.03, 48.73], [3.37, 8.81, 48.94], [-0.06, 7.96, 47.37], [5.96, 7.92, 47.34], [5.33, 8.86, 45.72], [0.17, 1.61, 45.74], [-0.05, 7.95, 44.13], [5.95, 7.93, 44.13], [5.34, 8.85, 42.53], [0.17, 1.6, 42.53], [5.14, 6.14, 40.93], [5.95, 7.93, 40.93], [5.34, 8.85, 39.33], [3.36, 8.83, 39.33], [-0.05, 7.95, 37.73], [5.95, 7.93, 37.73], [5.33, 8.85, 36.14], [0.18, 1.6, 36.14], [-0.07, 7.94, 34.53], [5.94, 7.93, 34.56], [5.31, 8.85, 32.95], [0.2, 1.59, 32.96], [-0.19, 8.12, 31.4], [5.93, 7.98, 31.4], [4.82, 3.61, 48.73], [2.97, 3.39, 48.94], [-0.45, 2.53, 47.37], [5.56, 2.5, 47.34], [4.94, 3.43, 45.72], [5.75, 5.22, 45.74], [-0.44, 2.52, 44.13], [5.56, 2.5, 44.13], [4.94, 3.42, 42.53], [5.75, 5.22, 42.53], [4.74, 0.71, 40.93], [5.56, 2.5, 40.93], [4.94, 3.42, 39.33], [2.96, 3.41, 39.33], [-0.44, 2.52, 37.73], [5.56, 2.5, 37.73], [4.94, 3.43, 36.13], [5.76, 5.22, 36.12], [-0.44, 2.53, 34.56], [5.56, 2.52, 34.54], [4.97, 3.43, 32.9], [5.76, 5.22, 32.89], [-0.56, 2.61, 31.55], [5.59, 2.44, 31.33], [2.42, 7.22, 48.73], [0.58, 7.0, 48.94], [5.13, 6.15, 47.37], [3.17, 6.11, 47.34], [2.54, 7.05, 45.72], [3.35, 8.84, 45.74], [5.14, 6.14, 44.13], [3.16, 6.12, 44.13], [2.55, 7.04, 42.53], [3.36, 8.83, 42.53], [2.35, 4.33, 40.93], [3.16, 6.12, 40.93], [2.55, 7.04, 39.33], [0.57, 7.03, 39.33], [5.14, 6.14, 37.73], [3.16, 6.12, 37.73], [2.55, 7.04, 36.13], [3.36, 8.83, 36.14], [5.15, 6.14, 34.51], [3.16, 6.12, 34.53], [2.5, 7.09, 32.98], [3.34, 8.84, 32.96], [5.14, 6.27, 31.3], [3.15, 6.15, 31.45], [2.02, 1.8, 48.73], [0.18, 1.58, 48.94], [4.73, 0.73, 47.37], [2.77, 0.69, 47.34], [2.14, 1.62, 45.72], [2.96, 3.42, 45.74], [4.74, 0.71, 44.13], [2.76, 0.7, 44.13], [2.15, 1.62, 42.53], [2.96, 3.41, 42.53], [-0.05, 7.95, 40.93], [2.76, 0.7, 40.93], [2.15, 1.62, 39.33], [0.17, 1.6, 39.33], [4.74, 0.71, 37.73], [2.76, 0.7, 37.73], [2.15, 1.61, 36.13], [2.96, 3.41, 36.13], [4.74, 0.73, 34.57], [2.76, 0.68, 34.54], [2.16, 1.58, 32.92], [3.0, 3.36, 32.96], [4.63, 0.86, 31.52], [2.78, 0.69, 31.3]], "largest_force_eV_per_A": 0.044}, "notes_on_the_results": {"warnings": ["ZnAs₂'s bare levels, and so the dipole, are those of its partly filled plane, and may be far from a real surface's. So may the line-up, where the crystals hardly bond.", "The joined cell has rearranged, moving an atom of As in ZnAs₂ by 2.5 Å, and another search could end elsewhere."]}, "run_times": ["structure search with the learned potential PET-MAD and D3 (192 atoms): 539 s on 16 vCPUs (AMD EPYC).", "r²SCAN+rVV10 potentials and edges of a bulk crystal in our DFT code, 2 runs (2 to 24 atoms): 6 to 14 s each on 16 vCPUs (AMD EPYC).", "HSE06 band edges of a bulk crystal in our DFT code (24 atoms): 10 s on 60 vCPUs (AMD EPYC).", "HSE06 band edges of a bulk crystal in our DFT code (2 atoms): 4 s on 16 vCPUs (AMD EPYC).", "r²SCAN+rVV10 relaxation of a slab in our DFT code, 3 runs (72 to 192 atoms): 55 to 536 s each on 16 vCPUs (AMD EPYC).", "r²SCAN+rVV10 single point of a slab in our DFT code (192 atoms): 427 s on 60 vCPUs (Intel Xeon).", "r²SCAN+rVV10 single point of a slab in our DFT code, 2 runs (72 to 120 atoms): 209 to 260 s each on 16 vCPUs (AMD EPYC, Intel Xeon)."]}